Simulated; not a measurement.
{"formula": "GdHgSbO", "space_group": "P4/nmm", "property": "band gap", "method": {"name": "HSE06, without phonons or spin–orbit coupling", "program": "dft", "known_error": "In our tests on 27 semiconductors to which it gave under 1 eV, HSE06 missed the measured gap by 0.2 eV on average."}, "notes": ["Whether the gap is direct is judged in the zone of the magnetic cell, which is twice as large as the crystal's primitive cell and folds its bands.", "HSE06 with spin–orbit coupling isn't set up here for magnets.", "Spin–orbit coupling, which is left out, may change this gap.", "The remaining notes are on the crystal's structure and ground state.", "r²SCAN can choose the wrong magnetic order in a metal."], "caution": "The crystal's structure or ground state is in some doubt; see the notes after the results.", "structure": {"origin_choice": 2, "cell": {"a": 4.21, "c": 9.859}, "sites": [["Gd", "2c", 0.25, 0.25, 0.3968], ["Hg", "2a", 0.75, 0.25, 0], ["Sb", "2c", 0.25, 0.25, 0.7912], ["O", "2b", 0.75, 0.25, 0.5]], "relaxed_in": "r²SCAN", "starting_structure": "a guess, made by putting other elements into a structure that a learned potential had relaxed, and scaling its cell"}, "values": {"band_gap_eV": 0.05, "gap_type": "indirect", "least_direct_gap_eV": 0.51, "band_gap_with_spin_orbit_eV": null}, "ground_state": {"method": "r²SCAN", "program": "dft", "energy_above_hull_meV_per_atom": 181, "band_gap_eV": 0.0, "band_gap_with_spin_orbit_eV": 0.0, "magnetic_order": "antiferromagnetic"}, "notes_on_the_results": {"notes": ["The remaining notes are on the crystal's structure and ground state.", "The ground state's bands, in r²SCAN, touch or overlap only slightly, and that functional can close a real gap."]}, "run_times": {"this_property": ["HSE06 single point with band energies, 3 runs (16 atoms, 50 k-points, spin-polarised): from 46 s (bands at 5 k-points) to 2.3 min (bands at 7 k-points) on 16 vCPUs, summing to 4.6 min.", "HSE06 single point with band energies (16 atoms, 50 k-points, bands at 5 k-points, spin-polarised): 76 s on 32 vCPUs (Intel Xeon).", "PBEsol+U single point, 2 runs (16 atoms, 16 k-points, spin-polarised): 9 to 15 s each on 4 vCPUs (Intel Xeon).", "PBEsol+U search for the lowest filling of the orbitals (16 atoms, 16 k-points, spin-polarised, light settings): 74 s on 4 vCPUs (Intel Xeon).", "Together these used 2.0 vCPU-hours."]}}